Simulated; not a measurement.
{"film": "amorphous InGaZnO₄ of low density (5.24 g/cm³)", "defect": "one added Cl", "series": "Added Cl atoms in amorphous InGaZnO₄ of low density (5.24 g/cm³), from site to site", "method": "Plane-wave PAW DFT in our DFT code, at the one k-point (¼, ¼, ¼) and at the film's own fixed lattice. r²SCAN found the structures, with the middle of a smooth cutoff at 330 eV in the searches and then at 540 eV. HSE06, DD-PBE0 and HISS are single points at those structures, at 510 eV. DD-PBE0 has 1/ε∞ = 0.307 of exact exchange, by the film's calculated ε∞, and HISS is a double range-separated hybrid. An even number of electrons was relaxed without spin, and then tested for a lower magnetic state in r²SCAN, but not in the hybrids. \"HSE06, relaxed\" is no single point, but has each structure converged again in HSE06. At each charge DFT relaxed starting structures about the site. Where a first round of those gave a form of the wanted sort, with an even number of electrons, a learned potential proposed more. The lowest form of that sort was taken, which needn't be the lowest in the cell. Where hops were searched, it then settled, step by step, into any lower minimum that it reaches with its charge kept, either over less than 0.2 eV or, if that minimum is no hop away, by a way no higher than its lowest hop. The film wasn't annealed about it. Only the ion Cl⁻ was searched, between the film's atoms or in the place of an O that it pushes out. The first starts lay within about 3.5 Å of the chosen O, and were followed wherever they relaxed to. A hop moves the defect by over 1.5 Å, or changes which anions are bonded to each other. It keeps its charge all the way, and in r²SCAN has a barrier back of at least 0.15 eV. Ways on which the charge leaves for a band weren't aimed at, and don't count. A move of under 2.5 Å counts only if the ion both loses a metal and gains one. Changing places with an O was hardly searched. A hop may only cross the void that it's in, and leaving that can take several times as much, so the lowest doesn't show how mobile it is. A hop's barrier is r²SCAN's highest saddle over the start, with no zero-point energy or correction for images. Where it has several, those within 0.1 eV of that one were tested too, and some lower ones, as where its prefactor is large. Its rate adds the waiting time over any of them that lengthens the wait by a quarter or more in some method. An untested one may still be the slowest. A rate is along that one way, and counts no time in any minimum but the start. A hop's end may fall further. A single hop may be undone, so these aren't the activation energies of diffusion. Climbing-image nudged elastic bands (NEBs) ran towards the likeliest neighbouring minima. A saddle was sought at each hump, and any that converged was relaxed down both sides, until saddles, or NEBs with no hump, joined the two ends, or a few rounds had run. The lowest hops found are given, with each sort of end in turn. Rates are from harmonic transition-state theory with quantum modes and no thermal expansion, times Skodje and Truhlar's tunnelling factor for a parabolic barrier. A prefactor is one saddle's rate divided by exp(−barrier/kT), so it includes the zero-point energy, which the barrier leaves out. Every method's rate has r²SCAN's prefactor, in which any other mode within 15 cm⁻¹ of zero counts as 15. The modes are the whole cell's, at the lower cutoff. Structures and charges are r²SCAN's. A way that was still unjoined after a few rounds of NEBs was dropped, unless those put it under every joined hop, in which case more were run. In, Ga and Zn count as bonded to O, F or N within 2.65, 2.35 and 2.5 Å, and to Cl within 0.35 more. Two anions are bonded within 2.1 Å, or 2.3 with Cl. A metal's count of O leaves out an added O₂. Its bond to O is broken or made if it passes that length by 0.15 Å on both sides.", "film's_making": "The film is modelled by 8 cubic, periodic and stoichiometric cells of 168 atoms, with no surface and no hydrogen of their own. A learned potential cooled each from a melt, at 10 K/ps from 1,900 to 700 K, in a swollen box that it then released, which left it less dense, with wider voids. r²SCAN relaxed the cells to zero pressure, though a cube keeps a shear stress of about 1 GPa, and aged them: it put a vacancy (neutral, and +2) or a proton at each O, or a hydride beside each metal atom, relaxed, undid that and relaxed again, and kept any form that was over 0.04 eV lower with no O–O or metal–metal bond. A wider search can still find lower ones. A sputtered or ALD film isn't made so, and its structure may differ.", "known_errors": "At 14 sites of seven such defects in two compositions, r²SCAN's search was repeated with about twice the starts and paths. Two, of F and Cl in an O's place, found lower starts and hadn't ended. Of the others' 14 lowest barriers, eight stayed within 0.05 eV, and six fell, by 3 to 23%, so a lower hop is often missed. Converged again in cells four times as large, in r²SCAN at the lower cutoff, 13 barriers moved by 0.06 eV (root mean square; 4% of their mean), and one of them by about 20%. Another, which moves 26 atoms, didn't converge there. At the same structures, 94 r²SCAN barriers, none of them O₂'s, differed in VASP by 0.05 eV (root mean square; 4% of their mean), and the oxide ion's by 9%. Against the RPA at the same structures, 131 barriers of F, Cl, N₂ and the oxide ion differed by 8% in r²SCAN, 4% in HSE06, 5% in DD-PBE0 and 14% in HISS (root mean squares, over their mean of 1.3 eV). These defects' prefactors weren't tested, and nor was the harmonic approximation.", "lab_check": "We know of no measured barrier or rate that is surely this defect's, so these values are unchecked.", "cell": {"atoms": "In24 Ga24 Zn24 O96", "side_Å": 13.34, "film's_density_g/cm³": 5.24}, "site": "cell 8, site 75, an O that was chosen at random, apart from its cell's others", "charges": [{"charge": "−1", "start": {"it_is": "a chloride ion", "its_anions": [{"atom": "Cl", "its_metals_(and_how_many_O_each_has)": "Zn at 2.41 Å (3 O), In at 2.63 Å (4 O)", "Bader_charge_e": -0.68}]}, "search": "21 relaxations at neighbouring places, 30 NEBs and 24 saddles, some of which may be the same", "hops": [{"hop": "Cl moves to another place", "its_move_Å": 3.32, "its_metals": {"kept": "none", "lost": "InZn", "gained": "In"}, "saddles_on_the_way": 2, "film's_change": {"furthest_move": "Cl by 3.32 Å", "move_over_0.5_Å": "1 Cl, 8 O and 1 In", "bonds_broken": "1 In–O, 1 Ga–O and 2 Zn–O", "bonds_made": "3 In–O and 2 Zn–O"}, "saddle": {"its_unstable_mode_moves_most": "Cl", "its_anions": [{"atom": "Cl", "its_metals_(and_how_many_O_each_has)": "Zn at 2.65 Å (3 O), In at 2.88 Å (5 O)", "Bader_charge_e": -0.72}], "atoms_within_3.5_Å_of_the_moving_Cl_xyz": "Cl 0.00 0.00 0.00; Zn 0.70 1.63 1.96; O -1.11 -2.51 0.64; In -1.44 -2.05 -1.42; O 2.13 1.99 0.79; O 0.57 2.33 -1.95; O -2.32 2.09 0.36; Ga 2.13 2.09 -1.06; Zn -1.30 2.69 -1.20; O 3.06 -1.03 0.44; O -3.04 -0.73 -0.96; Ga -3.28 0.56 0.37", "imaginary_wavenumber_cm⁻¹": 98}, "end": {"it_is": "a chloride ion", "its_anions": [{"atom": "Cl", "its_metals_(and_how_many_O_each_has)": "In at 2.44 Å (5 O)", "Bader_charge_e": -0.67}]}, "end_over_the_start_eV": {"r²SCAN": 0.4, "HSE06": 0.37, "DD-PBE0": 0.37, "HISS": 0.38, "HSE06, relaxed": 0.34}, "barrier_eV": {"r²SCAN": 0.91, "HSE06": 0.98, "DD-PBE0": 1.03, "HISS": 1.11, "HSE06, relaxed": 0.96}, "barrier's_range_across_methods": {"eV": 0.21, "percent_of_their_mean": 21}, "zero-point_change_eV": -0.02, "rates": {"100 °C": {"prefactor_THz": 12.0, "log10_of_the_rate_per_second": {"r²SCAN": 0.8, "HSE06": -0.1, "DD-PBE0": -0.8, "HISS": -1.9, "HSE06, relaxed": 0.1}, "range_in_decades": 2.8}, "250 °C": {"prefactor_THz": 11.0, "log10_of_the_rate_per_second": {"r²SCAN": 4.3, "HSE06": 3.6, "DD-PBE0": 3.2, "HISS": 2.3, "HSE06, relaxed": 3.8}, "range_in_decades": 2.0}, "400 °C": {"prefactor_THz": 10.0, "log10_of_the_rate_per_second": {"r²SCAN": 6.2, "HSE06": 5.7, "DD-PBE0": 5.3, "HISS": 4.7, "HSE06, relaxed": 5.8}, "range_in_decades": 1.5}}}, {"hop": "Cl moves to another place", "its_move_Å": 2.32, "its_metals": {"kept": "In", "lost": "Zn", "gained": "Ga"}, "saddles_on_the_way": 1, "film's_change": {"furthest_move": "O by 3.10 Å", "move_over_0.5_Å": "8 O, 1 Cl and 1 In", "bonds_broken": "4 In–O, 1 Ga–O and 1 Zn–O", "bonds_made": "3 In–O, 1 Ga–O and 2 Zn–O"}, "saddle": {"its_unstable_mode_moves_most": "Cl", "its_anions": [{"atom": "Cl", "its_metals_(and_how_many_O_each_has)": "In at 2.41 Å (5 O), Zn at 2.60 Å (4 O), Ga at 2.64 Å (4 O)", "Bader_charge_e": -0.67}], "atoms_within_3.5_Å_of_the_moving_Cl_xyz": "Cl 0.00 0.00 0.00; In -0.48 1.69 1.65; Zn 1.81 -1.84 0.31; Ga 0.24 -1.01 -2.43; O 1.86 -1.24 -1.54; O -2.15 1.85 -0.09; Ga -2.47 0.64 -1.40; O 1.54 -1.29 2.21; O -1.10 0.26 -2.78; O -0.77 -2.45 -1.89; O -1.42 -2.32 1.69; O -1.12 0.08 3.02; Ga -0.12 -1.58 2.81; O 1.43 1.84 2.40; O -3.14 -1.00 -0.93", "imaginary_wavenumber_cm⁻¹": 52}, "end": {"it_is": "a chloride ion", "its_anions": [{"atom": "Cl", "its_metals_(and_how_many_O_each_has)": "In at 2.48 Å (3 O), Ga at 2.58 Å (4 O)", "Bader_charge_e": -0.68}]}, "end_over_the_start_eV": {"r²SCAN": 1.01, "HSE06": 0.9, "DD-PBE0": 0.87, "HISS": 0.86, "HSE06, relaxed": 0.88}, "barrier_eV": {"r²SCAN": 1.75, "HSE06": 1.56, "DD-PBE0": 1.53, "HISS": 1.47, "HSE06, relaxed": 1.55}, "barrier's_range_across_methods": {"eV": 0.27, "percent_of_their_mean": 17}, "zero-point_change_eV": 0.04, "rates": {"100 °C": {"prefactor_THz": 1.6, "log10_of_the_rate_per_second": {"r²SCAN": -11.4, "HSE06": -8.8, "DD-PBE0": -8.5, "HISS": -7.7, "HSE06, relaxed": -8.7}, "range_in_decades": 3.7}, "250 °C": {"prefactor_THz": 2.0, "log10_of_the_rate_per_second": {"r²SCAN": -4.5, "HSE06": -2.7, "DD-PBE0": -2.4, "HISS": -1.9, "HSE06, relaxed": -2.6}, "range_in_decades": 2.6}, "400 °C": {"prefactor_THz": 2.3, "log10_of_the_rate_per_second": {"r²SCAN": -0.7, "HSE06": 0.7, "DD-PBE0": 0.9, "HISS": 1.3, "HSE06, relaxed": 0.8}, "range_in_decades": 2.1}}}], "barriers_of_the_other_hops_that_were_found,_in_r²SCAN_at_the_lower_cutoff_eV": [1.76, 1.77], "notes": ["r²SCAN's search also met a minimum 0.22 eV under the start, with the defect 6.3 Å away and 10 of the atoms moved by over 0.5 Å."]}], "note_on_the_runs": "A run of rough relaxations has up to four, with the time of all and the steps of the longest.", "run_times": ["rough r²SCAN relaxations of a search, in our DFT code, 6 runs (169 atoms): 276 to 2,045 s each on 4 vCPUs (AMD EPYC, Intel Xeon).", "rough r²SCAN bands, with their saddles and descents, in our DFT code, 30 runs (169 atoms): 411 to 10,639 s each on 4 vCPUs (AMD EPYC, Intel Xeon).", "r²SCAN saddle search and single point, in our DFT code, 2 runs (169 atoms): 260 to 323 s each on 8 vCPUs (AMD EPYC).", "single points in HSE06, DD-PBE0, HISS, with the search for lower states, in our DFT code, 4 runs (169 atoms): 42 to 51 s each on one H100.", "HSE06 saddle search and single point, in our DFT code, 2 runs (169 atoms): 37 to 48 s each on one H100.", "r²SCAN relaxation and single point, in our DFT code, 2 runs (169 atoms): 218 to 260 s each on 8 vCPUs (AMD EPYC).", "HSE06 relaxation and single point, in our DFT code, 2 runs (169 atoms): 26 to 27 s each on one H100.", "the whole cell's rough r²SCAN force constants, by finite differences, in our DFT code, 3 runs (169 atoms): 197 to 241 s each on one H100."]}